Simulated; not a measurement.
{"material": "P4₂/mnm ZnF₂(101) on P6₃/mmc WS₂(0001)", "family": "junctions of semiconductors and insulators", "design": {"substrate": "WS2", "film": "ZnF2", "fit": 1}, "method": "One abrupt interface between two stoichiometric slabs in vacuum, at 0 K, with the film strained to the substrate. Indices are on the axes of each space group's standard setting. Each crystal was relaxed beforehand in r²SCAN+rVV10 in VASP. The learned potential PET-MAD ranked its faces and endings, and with D3 chose the arrangement, and but for magnetic metals and some other magnets set the film's thinning and inner displacements and each slab's far face, which DFT holds as they are. r²SCAN+rVV10 in our DFT code (PAW, 480 eV, dipole correction) relaxed up to 6 Å on each side of the interface, and the same atoms of each slab alone, for up to three pairs of endings. The values are those of the pair with the highest work of separation less the cost of its two cuts, which is the potential's less what the bare slabs gain in DFT. Band edges are those of the unstrained bulk crystals in HSE06, plus any spin–orbit shift from r²SCAN in VASP, lined up by the atoms' potentials in each slab's middle, and followed to the interface along any field there.", "check_against_measurements": {"summary": "The valence offsets were compared with published measurements on 103 pairs, whatever face was measured, and the conduction offsets on 40, many of them derived from measured gaps. They were 0.91 and 0.93 eV off (root mean square). Half of the valence offsets were within 0.38 eV, but 19 missed by over 1 eV, and the worst by 3.9 eV. Sorted afterwards, those with a face that is said to be made neutral by a partly filled plane, or with a warning of a field, did no better than predicting no change, and those with a gap of over 6 eV were about 1.2 eV off. The work and the dipole are unchecked. About a fifth of the library was added after this comparison: most of its magnets, ordered alloys and semimetals, every crystal of over 24 atoms, and those with Pr, Nd or a noble gas.", "properties": {"valence offset": {"bar": "missed, with a mean error in a change of 0.92 eV, against a bar of 0.35 and 1.76 for predicting no change", "least_change_taken_as_resolved": "0.95 eV"}, "conduction offset": {"bar": "missed, with a mean error in a change of 0.70 eV, against a bar of 0.35 and 1.42 for predicting no change", "least_change_taken_as_resolved": "0.95 eV"}}}, "warnings": ["Nothing tests how far the two crystals would react in time, or whether this interface could be grown. Other faces, endings or oxygen contents can give very different values."], "caution": "Some of these results are doubtful; see the notes after them.", "substrate": {"formula": "WS2", "space_group": "P6_3/mmc", "lattice_lengths_A": [3.167, 3.167, 12.419], "face": "(0001)", "cells_in_the_ending": 1, "outer_planes_before_relaxing": "S, W at 1.6 Å", "on_the_relaxed_bare_face": "each element's outermost atom lies at a depth of 0.0 Å for S and 1.6 Å for W", "hse06_gap_eV": 1.5, "r2scan_rvv10_gap_without_spin_orbit_coupling_eV": 1.11, "spin_orbit_coupling_included": true, "bare_ionisation_energy_eV": 5.45, "bare_electron_affinity_eV": 3.95}, "film": {"formula": "ZnF2", "space_group": "P4_2/mnm", "lattice_lengths_A": [4.683, 4.683, 3.132], "face": "(101)", "cells_in_the_ending": 1, "outer_planes_before_relaxing": "F₂, Zn₂ at 0.8 Å, F₂ at 1.6 Å, F₂ at 2.6 Å", "on_the_relaxed_bare_face": "each element's outermost atom lies at a depth of 0.0 Å for F and 0.8 Å for Zn", "note": "The lattice lengths are the unstrained crystal's, and the bare levels the strained film's.", "hse06_gap_eV": 6.15, "r2scan_rvv10_gap_without_spin_orbit_coupling_eV": 4.2, "spin_orbit_coupling_included": true, "bare_ionisation_energy_eV": 9.83, "bare_electron_affinity_eV": 3.68}, "fit": "2 cells of ZnF₂(101) on 6 of WS₂(0001), with [10-1] along [1-100], in 52.1 Å² and 156 atoms; the film is strained by +1.5% and −2.6% in the plane and +0.6% along its normal", "values": {"valence_offset_eV": -3.93, "conduction_offset_eV": 0.72, "work_of_separation_J_per_m2": 0.34, "shortest_distance_across_A": 2.86, "interface_dipole_eV": 0.44, "alignment": "straddling (type I), with the lower conduction edge in WS₂ and the higher valence edge in WS₂"}, "standard_errors": {}, "definitions": {"valence_offset_eV": "The film's valence edge less the substrate's.", "conduction_offset_eV": "The film's conduction edge less the substrate's.", "work_of_separation_J_per_m2": "The energy to part the interface into two relaxed slabs, with the film still strained.", "shortest_distance_across_A": "The shortest distance between an atom of the substrate and one of the film.", "interface_dipole_eV": "How far joining raises the film's levels against the substrate's, from where a common vacuum level puts them."}, "search": ["the learned potential PET-MAD, with D3's dispersion, relaxed 32 placings, and has a work of separation of 0.38 J/m² for this one", "WS₂ ends, before relaxing and in one cell of its face, in S, W at 1.6 Å", "ZnF₂ ends, before relaxing and in one cell of its face, in F₂, Zn₂ at 0.8 Å, F₂ at 1.6 Å, F₂ at 2.6 Å"], "other_endings": [], "bonding": "shortest distance across 2.86 Å (F–S, the film's atom first); contacts within 1.17 times their covalent radii and 0.7 Å of both atoms' shortest: none", "structure": {"cell_A": [[0.0, 5.486, 0.0], [-9.502, 0.0, 0.0], [0.0, 0.0, 56.0]], "symbols": "S W S S W S S W S S W S S W S S W S S W S S W S S W S S W S S W S S W S S W S S W S S W S S W S S W S S W S S W S S W S S W S S W S S W S S W S F F Zn Zn F F F F Zn Zn F F F F Zn Zn F F F F Zn Zn F F F F Zn Zn F F F F Zn Zn F F F F Zn Zn F F F F Zn Zn F F F F Zn Zn F F F F Zn Zn F F F F Zn Zn F F F F Zn Zn F F F F Zn Zn F F F F Zn Zn F F", "substrate_atoms": 72, "positions_from_the_learned_potential_A": [[-4.75, 0.91, 7.36], [-6.34, 1.83, 8.92], [-4.75, 0.91, 10.48], [-6.33, 1.83, 13.53], [-4.75, 0.91, 15.09], [-6.33, 1.83, 16.66], [-4.75, 0.91, 19.74], [-6.33, 1.83, 21.3], [-4.75, 0.91, 22.87], [-6.34, 0.01, 25.87], [-4.75, 4.58, 27.42], [-6.33, 0.01, 28.97], [-6.33, 3.66, 7.36], [-7.92, 4.57, 8.92], [-6.33, 3.66, 10.48], [-7.92, 4.57, 13.53], [-6.33, 3.66, 15.09], [-7.92, 4.57, 16.66], [-6.33, 3.66, 19.74], [-7.92, 4.57, 21.3], [-6.33, 3.66, 22.87], [-7.92, 2.76, 25.88], [-6.33, 1.84, 27.43], [-7.92, 2.76, 29.01], [-1.58, 0.91, 7.36], [-3.17, 1.83, 8.92], [-1.58, 0.91, 10.48], [-3.17, 1.83, 13.53], [-1.58, 0.91, 15.09], [-3.17, 1.83, 16.66], [-1.58, 0.91, 19.74], [-3.17, 1.83, 21.3], [-1.58, 0.91, 22.87], [-3.17, 0.01, 25.87], [-1.59, 4.59, 27.44], [-3.18, 0.01, 29.0], [-3.17, 3.66, 7.36], [-4.75, 4.57, 8.92], [-3.17, 3.66, 10.48], [-4.75, 4.57, 13.53], [-3.17, 3.66, 15.09], [-4.75, 4.57, 16.66], [-3.17, 3.66, 19.74], [-4.75, 4.57, 21.3], [-3.17, 3.66, 22.87], [-4.75, 2.75, 25.87], [-3.17, 1.84, 27.43], [-4.74, 2.75, 28.99], [-7.92, 0.91, 7.36], [-0.0, 1.83, 8.92], [-7.92, 0.91, 10.48], [-0.0, 1.83, 13.53], [-7.92, 0.91, 15.09], [-0.0, 1.83, 16.66], [-7.92, 0.91, 19.74], [-0.0, 1.83, 21.3], [-7.92, 0.91, 22.87], [-9.5, 0.02, 25.88], [-7.92, 4.59, 27.44], [-9.5, 0.02, 29.0], [-9.5, 3.66, 7.36], [-1.58, 4.57, 8.92], [-9.5, 3.66, 10.48], [-1.58, 4.57, 13.53], [-0.0, 3.66, 15.09], [-1.58, 4.57, 16.66], [-0.0, 3.66, 19.74], [-1.58, 4.57, 21.3], [-0.0, 3.66, 22.87], [-1.58, 2.76, 25.87], [-0.0, 1.85, 27.44], [-1.59, 2.76, 28.98], [-4.05, 1.13, 48.64], [-3.47, 3.87, 48.64], [-2.71, 2.3, 47.87], [-4.82, 5.04, 47.86], [-5.84, 3.37, 47.21], [-6.43, 0.63, 47.21], [-4.08, 4.92, 46.0], [-3.45, 2.18, 46.0], [-2.54, 0.51, 45.32], [-4.98, 3.26, 45.32], [-5.82, 1.6, 44.54], [-6.45, 4.35, 44.55], [-4.07, 3.2, 43.47], [-3.46, 0.46, 43.47], [-2.58, 4.3, 42.7], [-4.95, 1.56, 42.69], [-5.83, 5.4, 41.92], [-6.44, 2.66, 41.92], [-4.07, 1.5, 40.85], [-3.46, 4.25, 40.85], [-2.58, 2.6, 40.08], [-4.95, 5.35, 40.08], [-5.83, 3.7, 39.3], [-6.44, 0.96, 39.3], [-4.07, 5.29, 38.23], [-3.46, 2.55, 38.24], [-2.58, 0.91, 37.46], [-4.95, 3.65, 37.46], [-5.83, 2.01, 36.68], [-6.44, 4.75, 36.69], [-4.08, 3.6, 35.59], [-3.44, 0.86, 35.59], [-2.6, 4.68, 34.85], [-4.93, 1.93, 34.85], [-5.82, 0.27, 34.15], [-6.45, 3.02, 34.13], [-4.06, 1.82, 32.93], [-3.46, 4.56, 32.93], [-2.45, 2.86, 32.31], [-5.06, 0.13, 32.31], [-5.85, 4.05, 31.51], [-6.4, 1.32, 31.54], [-8.81, 1.13, 48.64], [-8.22, 3.87, 48.64], [-7.46, 2.3, 47.87], [-0.07, 5.04, 47.86], [-1.09, 3.37, 47.21], [-1.68, 0.63, 47.21], [-8.83, 4.92, 46.0], [-8.2, 2.18, 46.0], [-7.29, 0.51, 45.32], [-0.23, 3.26, 45.32], [-1.07, 1.6, 44.54], [-1.7, 4.35, 44.55], [-8.82, 3.2, 43.47], [-8.21, 0.46, 43.47], [-7.33, 4.3, 42.7], [-0.2, 1.56, 42.69], [-1.08, 5.4, 41.92], [-1.69, 2.66, 41.92], [-8.82, 1.5, 40.85], [-8.21, 4.25, 40.85], [-7.33, 2.6, 40.08], [-0.2, 5.35, 40.08], [-1.08, 3.7, 39.3], [-1.69, 0.96, 39.3], [-8.82, 5.29, 38.23], [-8.21, 2.55, 38.24], [-7.33, 0.91, 37.46], [-0.2, 3.65, 37.46], [-1.08, 2.01, 36.68], [-1.69, 4.75, 36.69], [-8.83, 3.6, 35.59], [-8.19, 0.85, 35.59], [-7.35, 4.67, 34.85], [-0.17, 1.93, 34.85], [-1.08, 0.27, 34.13], [-1.7, 3.02, 34.15], [-8.83, 1.83, 32.91], [-8.2, 4.58, 32.92], [-7.22, 2.89, 32.29], [-0.31, 0.13, 32.28], [-1.1, 4.03, 31.54], [-1.69, 1.28, 31.51]], "relaxed_positions_A": [[-4.75, 0.91, 7.36], [-6.34, 1.83, 8.92], [-4.75, 0.91, 10.48], [-6.33, 1.83, 13.53], [-4.75, 0.91, 15.09], [-6.33, 1.83, 16.66], [-4.75, 0.91, 19.74], [-6.33, 1.83, 21.3], [-4.75, 0.91, 22.87], [-6.35, 0.01, 25.97], [-4.76, 4.57, 27.52], [-6.33, 0.0, 29.08], [-6.33, 3.66, 7.36], [-7.92, 4.57, 8.92], [-6.33, 3.66, 10.48], [-7.92, 4.57, 13.53], [-6.33, 3.66, 15.09], [-7.92, 4.57, 16.66], [-6.33, 3.66, 19.74], [-7.92, 4.57, 21.3], [-6.33, 3.66, 22.87], [-7.93, 2.75, 25.99], [-6.34, 1.83, 27.54], [-7.92, 2.75, 29.12], [-1.58, 0.91, 7.36], [-3.17, 1.83, 8.92], [-1.58, 0.91, 10.48], [-3.17, 1.83, 13.53], [-1.58, 0.91, 15.09], [-3.17, 1.83, 16.66], [-1.58, 0.91, 19.74], [-3.17, 1.83, 21.3], [-1.58, 0.91, 22.87], [-3.17, -0.0, 25.97], [-1.59, 4.58, 27.54], [-3.19, 0.0, 29.1], [-3.17, 3.66, 7.36], [-4.75, 4.57, 8.92], [-3.17, 3.66, 10.48], [-4.75, 4.57, 13.53], [-3.17, 3.66, 15.09], [-4.75, 4.57, 16.66], [-3.17, 3.66, 19.74], [-4.75, 4.57, 21.3], [-3.17, 3.66, 22.87], [-4.76, 2.74, 25.96], [-3.18, 1.83, 27.52], [-4.75, 2.74, 29.09], [-7.92, 0.91, 7.36], [-0.0, 1.83, 8.92], [-7.92, 0.91, 10.48], [0.0, 1.83, 13.53], [-7.92, 0.91, 15.09], [0.0, 1.83, 16.66], [-7.92, 0.91, 19.74], [0.0, 1.83, 21.3], [-7.92, 0.91, 22.87], [-9.51, 0.01, 25.99], [-7.92, 4.58, 27.54], [-9.5, 0.01, 29.11], [-9.5, 3.66, 7.36], [-1.58, 4.57, 8.92], [-9.5, 3.66, 10.48], [-1.58, 4.57, 13.53], [0.0, 3.66, 15.09], [-1.58, 4.57, 16.66], [0.0, 3.66, 19.74], [-1.58, 4.57, 21.3], [0.0, 3.66, 22.87], [-1.58, 2.75, 25.98], [-0.01, 1.84, 27.55], [-1.61, 2.75, 29.08], [-4.05, 1.13, 48.65], [-3.47, 3.87, 48.66], [-2.71, 2.3, 47.88], [-4.81, 5.04, 47.88], [-5.84, 3.37, 47.22], [-6.43, 0.63, 47.22], [-4.07, 4.92, 46.01], [-3.44, 2.18, 46.01], [-2.54, 0.52, 45.34], [-4.98, 3.26, 45.33], [-5.82, 1.61, 44.56], [-6.45, 4.35, 44.56], [-4.06, 3.2, 43.48], [-3.45, 0.46, 43.48], [-2.57, 4.3, 42.71], [-4.94, 1.56, 42.71], [-5.83, 5.4, 41.93], [-6.44, 2.66, 41.94], [-4.06, 1.5, 40.87], [-3.45, 4.25, 40.87], [-2.57, 2.61, 40.09], [-4.94, 5.35, 40.09], [-5.83, 3.7, 39.31], [-6.44, 0.96, 39.32], [-4.06, 5.29, 38.25], [-3.45, 2.55, 38.25], [-2.57, 0.91, 37.47], [-4.94, 3.65, 37.47], [-5.83, 2.01, 36.7], [-6.44, 4.75, 36.7], [-4.07, 3.61, 35.62], [-3.44, 0.86, 35.62], [-2.59, 4.7, 34.85], [-4.92, 1.96, 34.85], [-5.8, 0.26, 34.19], [-6.47, 3.01, 34.17], [-4.06, 1.83, 32.97], [-3.44, 4.57, 32.96], [-2.45, 2.87, 32.33], [-5.05, 0.14, 32.33], [-5.82, 4.04, 31.59], [-6.42, 1.31, 31.63], [-8.8, 1.13, 48.65], [-8.22, 3.87, 48.66], [-7.46, 2.3, 47.88], [-0.06, 5.04, 47.88], [-1.09, 3.37, 47.22], [-1.67, 0.63, 47.22], [-8.82, 4.92, 46.01], [-8.2, 2.18, 46.01], [-7.29, 0.52, 45.34], [-0.23, 3.26, 45.33], [-1.07, 1.61, 44.56], [-1.69, 4.35, 44.56], [-8.81, 3.2, 43.48], [-8.2, 0.46, 43.48], [-7.32, 4.3, 42.71], [-0.19, 1.56, 42.71], [-1.08, 5.4, 41.93], [-1.69, 2.66, 41.94], [-8.81, 1.5, 40.87], [-8.2, 4.25, 40.87], [-7.32, 2.61, 40.09], [-0.19, 5.35, 40.09], [-1.08, 3.7, 39.31], [-1.69, 0.96, 39.32], [-8.81, 5.29, 38.25], [-8.2, 2.55, 38.25], [-7.32, 0.91, 37.47], [-0.19, 3.65, 37.47], [-1.08, 2.01, 36.7], [-1.69, 4.75, 36.7], [-8.82, 3.6, 35.62], [-8.19, 0.86, 35.62], [-7.34, 4.69, 34.85], [-0.17, 1.94, 34.85], [-1.05, 0.27, 34.17], [-1.71, 3.01, 34.2], [-8.83, 1.85, 32.94], [-8.19, 4.6, 32.95], [-7.23, 2.9, 32.29], [-0.29, 0.15, 32.29], [-1.05, 4.0, 31.63], [-1.72, 1.25, 31.59]], "largest_force_eV_per_A": 0.06}, "notes_on_the_results": {"warnings": ["The joined cell has rearranged, moving an atom of S in WS₂ by 1.8 Å, and another search could end elsewhere.", "Alone, the slab of WS₂ has rearranged, moving an atom of S by 1.8 Å, much as in the joined cell. Its bare levels are that slab's, and the work is measured against it."]}, "run_times": ["structure search with the learned potential PET-MAD and D3 (156 atoms): 412 s on 16 vCPUs (AMD EPYC).", "r²SCAN+rVV10 potentials and edges of a bulk crystal in our DFT code, 2 runs (6 atoms): 5 to 7 s each on 16 vCPUs (AMD EPYC).", "HSE06 band edges of a bulk crystal in our DFT code, 2 runs (6 atoms): 7 to 10 s each on 16 vCPUs (AMD EPYC).", "r²SCAN+rVV10 relaxation of a slab in our DFT code, 3 runs (72 to 156 atoms): 35 to 352 s each on 16 vCPUs (AMD EPYC, Intel Xeon).", "r²SCAN+rVV10 single point of a slab in our DFT code, 3 runs (72 to 156 atoms): 22 to 93 s each on 16 vCPUs (AMD EPYC, Intel Xeon)."]}